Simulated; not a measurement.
{"formula": "CaPtF5", "space_group": "C2/c", "property": "effective masses", "method": {"name": "r²SCAN without spin–orbit coupling or phonons, as the bare bands' conductivity masses, averaged over each edge's carriers at 300 K", "program": "The DFT code and BoltzTraP2 26.3.1", "known_error": "We have no test on magnets, whose masses depend strongly on the functional."}, "notes": ["A carrier's mass is the harmonic mean over directions.", "The distance to the next band is the least at one k-point, among the states within 0.1 eV of the edge.", "Spin–orbit coupling on its heavy atoms can change the masses markedly.", "The moments are held in their order, which a real crystal may have lost at 300 K. Another order, even of nearly the same energy, can halve or double a heavy mass.", "Values are capped at 50 mₑ. A heavier mass is only rough, and the interpolation's noise can make it far too light.", "Coordinates of k are in the reciprocal axes of the conventional cell.", "The remaining notes are on the crystal's structure and ground state.", "With spin–orbit coupling a gap in r²SCAN is usually too narrow, so it needn't be nearer the real one than the gap without.", "The magnetic orders were compared without spin–orbit coupling, which is strong on Pt, and can change which is lowest.", "r²SCAN can choose the wrong magnetic order, or give one to a crystal that really has none."], "caution": "Some of these results are doubtful; see the notes after them.", "structure": {"cell": {"a": 9.304, "b": 6.436, "c": 8.348, "beta": 116.82}, "sites": [["Ca", "4e", 0, 0.4642, 0.25], ["Pt", "4a", 0, 0, 0], ["F", "4e", 0, 0.1101, 0.25], ["F", "8f", 0.0039, 0.3063, 0.971], ["F", "8f", 0.2362, 0.0074, 0.62]], "relaxed_in": "r²SCAN", "starting_structure": "a guess, made by putting other elements into another crystal's structure, and relaxing or resizing it with learned potentials"}, "values": {"electron_mass_mₑ": 1.7, "electron_masses_by_direction_mₑ": {"along c": 0.64, "along b": 5.5, "normal to the bc plane": "over 50"}, "electron_density_of_states_mass_mₑ": 6.2, "effective_density_of_conduction_states_at_300_K_per_cm3": 3.9e+20, "conduction_bottom_at": "zone-boundary point k = (1, 0, −0.5)", "distance_to_the_next_conduction_band_of_its_spin_eV": 0.19, "hole_mass_mₑ": 1.3, "hole_masses_by_direction_mₑ": {"along c": 0.44, "along b": 8.1, "normal to the bc plane": "over 50"}, "hole_density_of_states_mass_mₑ": 6.0, "effective_density_of_valence_states_at_300_K_per_cm3": 3.7e+20, "valence_top_at": "zone-boundary point k = (0.5, 0.5, −0.5)", "distance_to_the_next_valence_band_of_its_spin_eV": 0.97}, "ground_state": {"method": "r²SCAN", "program": "dft", "energy_above_hull_meV_per_atom": 106, "magnetic_order": "antiferromagnetic"}, "notes_on_the_results": {"notes": ["Electrons, whose edge lies at the zone-boundary point k = (1, 0, −0.5): 0.64 mₑ along c, 5.54 along b and 650 normal to the bc plane, with a harmonic mean of 1.73. Their density-of-states mass, with all bands and valleys, is 6.21 mₑ. At the edge's own wavevector, the next band of its spin lies 0.29 eV higher. Among the states within 0.1 eV of the edge, that vertical distance falls to about 0.19 eV.", "Holes, whose edge lies at the zone-boundary point k = (0.5, 0.5, −0.5): 0.44 mₑ along c, 8.13 along b and 800 normal to the bc plane, with a harmonic mean of 1.26. Their density-of-states mass, with all bands and valleys, is 5.97 mₑ. At the edge's own wavevector, the next band of its spin lies 1.16 eV lower. Among the states within 0.1 eV of the edge, that vertical distance falls to about 0.97 eV.", "The gap of these bands, 1.42 eV, is well under HSE06's, 2.97, so their edges may be other states than the real ones, or have other shapes.", "The remaining notes are on the crystal's structure and ground state.", "Without a U, the gap in r²SCAN of a compound with moments on an open d shell can be several times too narrow."]}, "run_times": {"this_property": ["r²SCAN single point with band energies, 6 runs (14 atoms, 189 k-points, spin-polarised): from 16 s (bands at 1 k-point) to 50 s (bands at 305 k-points) on 16 vCPUs (AMD EPYC), summing to 3.9 min.", "BoltzTraP2, band interpolation and Boltzmann transport (14 atoms, 6 bands, 658 irreducible k-points): 12 s on 4 vCPUs (AMD EPYC).", "Together these used 63 vCPU-minutes."]}}